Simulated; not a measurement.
{"film": "amorphous In–Ga–Zn oxide (In:Ga:Zn = 1:2:1)", "defect": "one added O", "series": "Added O atoms in amorphous In–Ga–Zn oxide (In:Ga:Zn = 1:2:1), from site to site", "method": "Plane-wave PAW DFT in our DFT code, at the one k-point (¼, ¼, ¼) and at the film's own fixed lattice. r²SCAN found the structures, with the middle of a smooth cutoff at 330 eV in the searches and then at 540 eV. HSE06, DD-PBE0 and HISS are single points at those structures, at 510 eV. DD-PBE0 has 1/ε∞ = 0.287 of exact exchange, by the film's calculated ε∞, and HISS is a double range-separated hybrid. An even number of electrons was relaxed without spin, and then tested for a lower magnetic state in r²SCAN, but in the hybrids only at a peroxide's saddles with a narrow gap. \"HSE06, relaxed\" is no single point, but has each structure converged again in HSE06. At each charge DFT relaxed starting structures about the site. Where a first round of those gave a form of the wanted sort, with an even number of electrons, a learned potential proposed more. The lowest form of that sort was taken, which needn't be the lowest in the cell. Where hops were searched, it then settled, step by step, into any lower minimum that it reaches with its charge kept, either over less than 0.2 eV or, if that minimum is no hop away, by a way no higher than its lowest hop. The film wasn't annealed about it. At −2 the added O is an oxide ion like the rest, and is taken to be the one that is left over when all O are matched to the perfect film's sites by the least movement. At 0 two O are bonded, as a peroxide. The first starts lay within about 3.5 Å of the chosen O, and were followed wherever they relaxed to. The charge −1, which has one hole within 4.2 Å of the added O, was searched from their forms. A single hole counts as trapped if two atoms have at least 0.45 of its spin in r²SCAN, by Hirshfeld's moments. r²SCAN tends to spread a hole, and to distort the film too little about it. It may find none where a hybrid would, and the hybrids' single points may bind one too weakly. That, or a missed form, would make the correlation energy U too low. So a hole was also relaxed in HSE06 directly, with the metals pushed back from one O near the defect, and the spin set there. It began from r²SCAN's lowest minimum, or from the form with no hole, and r²SCAN's starts may include its result. In \"HSE06, relaxed\", levels and comparisons between sites take the lower of the two forms, unless that hole went over 4.2 Å away. Where it's over 0.1 eV the lower, those comparisons leave out the other methods' values that involve this charge, as a film's means always do. They leave out those values in every method where HSE06's hole didn't stay at the defect, and r²SCAN's lies over 0.2 eV above one that spread or went elsewhere. A hop moves the defect by over 1.5 Å, or changes which anions are bonded to each other. It keeps its charge all the way, and in r²SCAN has a barrier back of at least 0.15 eV. Ways on which the charge leaves for a band weren't aimed at, and don't count. An oxide ion often moves by pushing on the next, so any O within 3 Å of it may make that move. But where the spare's own place moves no more than 1.5 Å, it's called a rearrangement, and isn't ranked among the ion's hops. A peroxide's paths were searched without spin, so a lower one on which its two holes part would be missed. A hop's barrier is r²SCAN's highest saddle over the start, with no zero-point energy or correction for images. Where it has several, those within 0.1 eV of that one were tested too, and some lower ones, as where its prefactor is large. So was every saddle at which a peroxide's bond is over 1.6 Å long, or shared with a third O, as the hybrids raise those. Its rate adds the waiting time over any of them that lengthens the wait by a quarter or more in some method. An untested one may still be the slowest. A rate is along that one way, and counts no time in any minimum but the start. A hop's end may fall further. A single hop may be undone, so these aren't the activation energies of diffusion. Climbing-image nudged elastic bands (NEBs) ran towards the likeliest neighbouring minima. A saddle was sought at each hump, and any that converged was relaxed down both sides, until saddles, or NEBs with no hump, joined the two ends, or a few rounds had run. The lowest hops found are given, with each sort of end in turn. Rates are from harmonic transition-state theory with quantum modes and no thermal expansion, times Skodje and Truhlar's tunnelling factor for a parabolic barrier. A prefactor is one saddle's rate divided by exp(−barrier/kT), so it includes the zero-point energy, which the barrier leaves out. Every method's rate has r²SCAN's prefactor, in which any other mode within 15 cm⁻¹ of zero counts as 15. The modes are the whole cell's, at the lower cutoff. Structures and charges are r²SCAN's. A way that was still unjoined after a few rounds of NEBs was dropped, unless those put it under every joined hop, in which case more were run. In, Ga and Zn count as bonded to O, F or N within 2.65, 2.35 and 2.5 Å, and to Cl within 0.35 more. Two anions are bonded within 2.1 Å, or 2.3 with Cl. A metal's count of O leaves out an added O₂. Its bond to O is broken or made if it passes that length by 0.15 Å on both sides.", "film's_making": "The film is modelled by 8 cubic, periodic and stoichiometric cells of 171 atoms, with no surface and no hydrogen of their own. A learned potential cooled each from a melt, at 10 K/ps from 1,900 to 700 K, at no pressure. r²SCAN relaxed the cells to zero pressure, though a cube keeps a shear stress of about 1 GPa, and aged them: it put a vacancy (neutral, and +2) or a proton at each O, or a hydride beside each metal atom, relaxed, undid that and relaxed again, and kept any form that was over 0.04 eV lower with no O–O or metal–metal bond. A wider search can still find lower ones. A sputtered or ALD film isn't made so, and its structure may differ.", "known_errors": "At 14 sites of seven such defects in two compositions, r²SCAN's search was repeated with about twice the starts and paths. Two, of F and Cl in an O's place, found lower starts and hadn't ended. Of the others' 14 lowest barriers, eight stayed within 0.05 eV, and six fell, by 3 to 23%, so a lower hop is often missed. Converged again in cells four times as large, in r²SCAN at the lower cutoff, 13 barriers moved by 0.06 eV (root mean square; 4% of their mean), and one of them by about 20%. Another, which moves 26 atoms, didn't converge there. At the same structures, 94 r²SCAN barriers, none of them O₂'s, differed in VASP by 0.05 eV (root mean square; 4% of their mean), and the oxide ion's by 9%. Against the RPA at the same structures, 131 barriers of F, Cl, N₂ and the oxide ion differed by 8% in r²SCAN, 4% in HSE06, 5% in DD-PBE0 and 14% in HISS (root mean squares, over their mean of 1.3 eV). But 31 of a peroxide were on average 5% under the RPA's in r²SCAN, and 28% over it in HSE06, 33% in DD-PBE0 and 55% in HISS. These defects' prefactors weren't tested, and nor was the harmonic approximation.", "lab_check": "We know of no measured barrier or rate that is surely this defect's, so these values are unchecked.", "cell": {"atoms": "In18 Ga36 Zn18 O99", "side_Å": 12.97, "film's_density_g/cm³": 5.66}, "site": "cell 4, site 90, an O that was chosen at random, apart from its cell's others", "charges": [{"charge": "−2", "start": {"it_is": "an oxide ion", "its_anions": [{"atom": "O", "its_metals_(and_how_many_O_each_has)": "Ga at 1.90 Å (6 O), In at 2.13 Å (6 O), In at 2.20 Å (6 O), In at 2.24 Å (6 O)", "Bader_charge_e": -1.32}]}, "other_charges'_lowest_forms,_with_electrons_at_the_conduction_edge": {"0": {"away_Å": 5.0, "over_this_start,_with_that_move_but_no_barrier_eV": {"r²SCAN": 2.22, "HSE06": 2.54, "DD-PBE0": 3.44, "HISS": 3.32, "HSE06, relaxed": 2.6}}, "−1": {"away_Å": 1.5, "over_this_start,_with_that_move_but_no_barrier_eV": {"r²SCAN": 1.45, "HSE06": 1.85, "DD-PBE0": 2.33, "HISS": 2.39, "HSE06, relaxed": 1.88}}}, "search": "22 relaxations at neighbouring places, 19 NEBs and 16 saddles, some of which may be the same", "hops": [{"hop": "the spare oxide ion moves on", "the_spare's_place_moves,_whichever_O_takes_it,_by_Å": 3.46, "saddles_on_the_way": 1, "film's_change": {"furthest_move": "O by 1.72 Å", "move_over_0.5_Å": "3 O", "bonds_broken": "1 In–O and 1 Zn–O", "bonds_made": "1 In–O, 1 Ga–O and 1 Zn–O"}, "saddle": {"its_unstable_mode_moves_most": "O", "moving_O's_metals": "Ga at 1.74 Å (4 O), In at 2.01 Å (6 O)", "atoms_within_3.5_Å_of_the_moving_O_xyz": "O 0.00 0.00 0.00; Ga -1.21 1.20 0.36; In 1.95 -0.45 0.13; O 1.07 -1.74 1.71; O -2.25 0.94 -1.14; O 0.13 -2.72 -0.90; O -2.24 0.45 1.76; O 2.34 1.62 0.99; O 2.50 0.41 -1.70; In -0.22 -0.57 3.01; O 0.58 2.69 -1.40; Ga 1.24 1.43 -2.58; Ga -1.62 -2.50 -1.16; O -0.96 2.92 1.04; O -2.38 -2.25 0.55", "imaginary_wavenumber_cm⁻¹": 128}, "end": {"it_is": "an oxide ion", "its_anions": [{"atom": "O", "its_metals_(and_how_many_O_each_has)": "Ga at 1.79 Å (4 O), In at 2.07 Å (6 O), Ga at 2.09 Å (5 O)", "Bader_charge_e": -1.31}]}, "end_over_the_start_eV": {"r²SCAN": 0.51, "HSE06": 0.55, "DD-PBE0": 0.57, "HISS": 0.63, "HSE06, relaxed": 0.55}, "barrier_eV": {"r²SCAN": 0.73, "HSE06": 0.78, "DD-PBE0": 0.79, "HISS": 0.81, "HSE06, relaxed": 0.78}, "barrier's_range_across_methods": {"eV": 0.08, "percent_of_their_mean": 10}, "zero-point_change_eV": -0.01, "rates": {"100 °C": {"prefactor_THz": 6.1, "log10_of_the_rate_per_second": {"r²SCAN": 2.9, "HSE06": 2.3, "DD-PBE0": 2.2, "HISS": 1.8, "HSE06, relaxed": 2.3}, "range_in_decades": 1.0}, "250 °C": {"prefactor_THz": 6.1, "log10_of_the_rate_per_second": {"r²SCAN": 5.7, "HSE06": 5.3, "DD-PBE0": 5.2, "HISS": 5.0, "HSE06, relaxed": 5.3}, "range_in_decades": 0.7}, "400 °C": {"prefactor_THz": 6.1, "log10_of_the_rate_per_second": {"r²SCAN": 7.3, "HSE06": 7.0, "DD-PBE0": 6.9, "HISS": 6.7, "HSE06, relaxed": 6.9}, "range_in_decades": 0.6}}}, {"hop": "the spare oxide ion moves on", "the_spare's_place_moves,_whichever_O_takes_it,_by_Å": 4.87, "saddles_on_the_way": 4, "film's_change": {"furthest_move": "O by 2.21 Å", "move_over_0.5_Å": "3 O, 1 Ga, 2 Zn and 1 In", "bonds_broken": "4 In–O, 4 Ga–O and 2 Zn–O", "bonds_made": "2 In–O, 2 Ga–O and 3 Zn–O"}, "saddle": {"its_unstable_mode_moves_most": "O", "moving_O's_metals": "Ga at 1.81 Å (4 O), Zn at 1.88 Å (4 O)", "atoms_within_3.5_Å_of_the_moving_O_xyz": "O 0.00 0.00 0.00; Ga -0.89 1.58 -0.06; Zn 1.55 0.11 1.07; O -2.46 0.52 -0.45; Ga -2.36 -0.85 0.76; O 1.84 1.99 0.29; O -1.41 -1.21 2.29; Zn 0.26 -0.51 -3.05; O -0.72 2.80 1.34; O -1.00 0.91 -2.90; Ga 2.71 1.30 -1.14; O 2.16 0.04 -2.39; O 3.10 -1.15 0.36; O 1.59 -0.71 2.84; Ga 0.22 -1.96 2.76; O 0.89 -3.05 1.35", "imaginary_wavenumber_cm⁻¹": 75}, "end": {"it_is": "an oxide ion", "its_anions": [{"atom": "O", "its_metals_(and_how_many_O_each_has)": "Ga at 1.84 Å (4 O), Zn at 1.95 Å (4 O), Zn at 2.01 Å (4 O)", "Bader_charge_e": -1.3}]}, "end_over_the_start_eV": {"r²SCAN": 0.1, "HSE06": 0.02, "DD-PBE0": 0.02, "HISS": -0.07, "HSE06, relaxed": -0.02}, "barrier_eV": {"r²SCAN": 1.18, "HSE06": 1.29, "DD-PBE0": 1.35, "HISS": 1.47, "HSE06, relaxed": 1.29}, "barrier's_range_across_methods": {"eV": 0.29, "percent_of_their_mean": 22}, "zero-point_change_eV": -0.05, "other_saddles_that_slow_it": [{"over_r²SCAN's_highest_eV": {"r²SCAN": -0.04, "HSE06": -0.08, "DD-PBE0": -0.08, "HISS": -0.1}, "imaginary_wavenumber_cm⁻¹": 72, "zero-point_change_eV": -0.05, "prefactor_THz": {"100 °C": 77.0, "250 °C": 65.0, "400 °C": 61.0}}], "rates": {"100 °C": {"prefactor_THz": 60.0, "log10_of_the_rate_per_second": {"r²SCAN": -2.2, "HSE06": -3.7, "DD-PBE0": -4.4, "HISS": -6.1, "HSE06, relaxed": -3.7}, "range_in_decades": 3.9}, "250 °C": {"prefactor_THz": 49.0, "log10_of_the_rate_per_second": {"r²SCAN": 2.2, "HSE06": 1.2, "DD-PBE0": 0.7, "HISS": -0.5, "HSE06, relaxed": 1.2}, "range_in_decades": 2.7}, "400 °C": {"prefactor_THz": 45.0, "log10_of_the_rate_per_second": {"r²SCAN": 4.7, "HSE06": 3.9, "DD-PBE0": 3.5, "HISS": 2.6, "HSE06, relaxed": 3.9}, "range_in_decades": 2.1}}, "notes": ["Its rates count the other saddle given too, while the barrier and the prefactor beside them are those of r²SCAN's highest alone. A height over it is from single points at both saddles, as the search left them, with spin tested only at a narrow gap. Relaxed HSE06 takes HSE06's."]}], "barriers_of_the_other_hops_that_were_found,_in_r²SCAN_at_the_lower_cutoff_eV": [1.21, 1.53, 1.68, 1.81]}, {"charge": "0", "start": {"it_is": "a peroxide ion", "bonds": ["O–O at 1.471 Å"], "its_anions": [{"atom": "O", "its_metals_(and_how_many_O_each_has)": "Zn at 2.08 Å (4 O), Ga at 2.17 Å (5 O), In at 2.22 Å (5 O)", "Bader_charge_e": -0.74}, {"atom": "O", "its_metals_(and_how_many_O_each_has)": "Ga at 2.12 Å (5 O), In at 2.18 Å (5 O)", "Bader_charge_e": -0.69}]}, "other_charges'_lowest_forms,_with_electrons_at_the_conduction_edge": {"−1": {"away_Å": 3.9, "over_this_start,_with_that_move_but_no_barrier_eV": {"r²SCAN": -0.77, "HSE06": -0.68, "DD-PBE0": -1.1, "HISS": -0.93, "HSE06, relaxed": -0.72}}, "−2": {"away_Å": 5.0, "over_this_start,_with_that_move_but_no_barrier_eV": {"r²SCAN": -2.22, "HSE06": -2.54, "DD-PBE0": -3.44, "HISS": -3.32, "HSE06, relaxed": -2.6}}}, "search": "36 relaxations at neighbouring places, 27 NEBs and 26 saddles, some of which may be the same", "hops": [{"hop": "the O–O bond passes to another pair of O", "saddles_on_the_way": 2, "film's_change": {"furthest_move": "O by 1.57 Å", "move_over_0.5_Å": "6 O, 1 In, 1 Zn and 1 Ga", "bonds_broken": "1 In–O and 1 Ga–O", "bonds_made": "2 In–O, 1 Ga–O and 1 Zn–O"}, "saddle": {"its_unstable_mode_moves_most": "O", "bonds": ["O–O at 1.996 Å", "O–O at 1.961 Å"], "its_anions": [{"atom": "O", "its_metals_(and_how_many_O_each_has)": "Zn at 1.98 Å (4 O), In at 2.16 Å (6 O), In at 2.22 Å (6 O)", "Bader_charge_e": -1.04}, {"atom": "O", "its_metals_(and_how_many_O_each_has)": "Ga at 1.94 Å (5 O), Ga at 2.05 Å (5 O), Ga at 2.09 Å (5 O)", "Bader_charge_e": -1.07}, {"atom": "O", "its_metals_(and_how_many_O_each_has)": "Ga at 1.91 Å (5 O), In at 2.15 Å (6 O)", "Bader_charge_e": -0.71}], "moving_O's_metals": "Ga at 1.91 Å (5 O), In at 2.15 Å (6 O)", "atoms_within_3.5_Å_of_the_moving_O_xyz": "O 0.00 0.00 0.00; Ga -1.79 -0.07 0.66; O -0.19 -0.21 1.94; O 0.53 -0.31 -1.90; In 1.54 -1.46 -0.36; O 2.38 -0.18 1.25; O -2.07 -1.91 0.54; O -2.88 0.82 -0.49; Ga 1.33 -1.29 2.49; Zn 0.78 1.49 -2.68; In 1.79 1.88 1.95; O 1.19 -2.77 1.30; O -0.04 2.89 -1.69; Zn -0.71 -3.24 0.52; O 0.06 -3.06 -1.44; In -2.01 2.59 -1.22", "imaginary_wavenumber_cm⁻¹": 338}, "end": {"it_is": "a peroxide ion", "bonds": ["O–O at 1.483 Å"], "its_anions": [{"atom": "O", "its_metals_(and_how_many_O_each_has)": "Ga at 1.88 Å (4 O), In at 2.45 Å (5 O)", "Bader_charge_e": -0.7}, {"atom": "O", "its_metals_(and_how_many_O_each_has)": "Ga at 1.92 Å (5 O), Ga at 2.06 Å (5 O)", "Bader_charge_e": -0.75}]}, "end_over_the_start_eV": {"r²SCAN": -0.25, "HSE06": -0.2, "DD-PBE0": -0.19, "HISS": -0.15, "HSE06, relaxed": -0.2}, "barrier_eV": {"r²SCAN": 0.88, "HSE06": 1.4, "DD-PBE0": 1.52, "HISS": 1.87, "HSE06, relaxed": 1.39}, "barrier's_range_across_methods": {"eV": 0.99, "percent_of_their_mean": 70}, "zero-point_change_eV": -0.07, "rates": {"100 °C": {"prefactor_THz": 34.0, "log10_of_the_rate_per_second": {"r²SCAN": 1.6, "HSE06": -5.4, "DD-PBE0": -7.0, "HISS": -11.7, "HSE06, relaxed": -5.3}, "range_in_decades": 13.4}, "250 °C": {"prefactor_THz": 23.0, "log10_of_the_rate_per_second": {"r²SCAN": 4.9, "HSE06": -0.1, "DD-PBE0": -1.3, "HISS": -4.7, "HSE06, relaxed": 0.0}, "range_in_decades": 9.5}, "400 °C": {"prefactor_THz": 20.0, "log10_of_the_rate_per_second": {"r²SCAN": 6.7, "HSE06": 2.8, "DD-PBE0": 1.9, "HISS": -0.7, "HSE06, relaxed": 2.9}, "range_in_decades": 7.4}}}], "barriers_of_the_other_hops_that_were_found,_in_r²SCAN_at_the_lower_cutoff_eV": [1.07, 1.23, 1.48, 1.58, 1.65, 1.71], "notes": ["r²SCAN's search also met a minimum 0.26 eV under the start, with the defect 2.8 Å away and 8 of the atoms moved by over 0.5 Å.", "In r²SCAN, HSE06, DD-PBE0, HISS and relaxed HSE06, another charge's lowest form lies under the top of every hop that was found, so it may sooner change its charge in a film that has free electrons. Doing so in place may take more."]}], "note_on_the_runs": "A run of rough relaxations has up to four, with the time of all and the steps of the longest.", "run_times": ["rough r²SCAN relaxations of a search, in our DFT code, 15 runs (172 atoms): 540 to 2,408 s each on 4 vCPUs (AMD EPYC, Intel Xeon).", "rough r²SCAN bands, with their saddles and descents, in our DFT code, 46 runs (172 atoms): 188 to 3,538 s each on 4 vCPUs (AMD EPYC, Intel Xeon).", "r²SCAN saddle search and single point, in our DFT code, 3 runs (172 atoms): 321 to 457 s each on 8 vCPUs (AMD EPYC, Intel Xeon).", "single points in HSE06, DD-PBE0, HISS, with the search for lower states, in our DFT code, 5 runs (172 atoms): 686 to 2,081 s each on 16 vCPUs (AMD EPYC, Intel Xeon).", "HSE06 saddle search and single point, in our DFT code, 3 runs (172 atoms): 716 to 1,717 s each on 16 vCPUs (AMD EPYC, Intel Xeon).", "r²SCAN relaxation and single point, in our DFT code, 3 runs (172 atoms): 371 to 610 s each on 8 vCPUs (Intel Xeon).", "HSE06 relaxation and single point, in our DFT code, 3 runs (172 atoms): 372 to 1,106 s each on 16 vCPUs (AMD EPYC, Intel Xeon).", "the whole cell's rough r²SCAN force constants, by finite differences, in our DFT code, 6 runs (172 atoms): 188 to 271 s each on one H100.", "single points in HSE06, DD-PBE0, HISS, with the search for lower states, in our DFT code (172 atoms): 43 s on one H100.", "single points in r²SCAN, HSE06, DD-PBE0, HISS, with the search for lower states, in our DFT code, 2 runs (172 atoms): 41 to 56 s each on one H100."]}